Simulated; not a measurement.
{"formula": "LaScPt2Sn2", "space_group": "P-3m1", "property": "Bader charges", "method": {"name": "r²SCAN, with Bader's analysis of the density", "program": "our DFT code", "known_error": "In our tests on over 100 crystals, our DFT code's and VASP's mean charges of an element differed by 0.01 e in the median, and by about 0.3 e at most, in perchlorates, where our DFT code's match a calculation with all the electrons."}, "notes": ["A Bader charge is not an oxidation state: in a salt it's usually smaller, and in an alloy it also counts how the atoms share the space.", "Our own script averages the atoms' charges, and gives any maximum of the density on a bond between two like atoms of a non-metal or metalloid to those atoms.", "Electrons between the atoms, as in an electride, count as an atom's unless the density has a maximum there.", "The values leave out spin–orbit coupling."], "values": {"mean_charges_e": {"La": 1.62, "Sc": 1.62, "Pt": -1.61, "Sn": -0.02}, "mean_basin_volumes_Å3": {"La": 23.3, "Sc": 11.0, "Pt": 27.3, "Sn": 22.9}}, "structure": {"cell": {"a": 4.609, "c": 7.323}, "sites": [["La", "1a", 0, 0, 0], ["Sc", "1b", 0, 0, 0.5], ["Pt", "2d", "1/3", "2/3", 0.3107], ["Sn", "2d", "1/3", "2/3", 0.7093]], "relaxed_in": "r²SCAN", "starting_structure": "a guess, made by putting other elements into a known structure and scaling its cell"}, "ground_state": {"method": "r²SCAN", "program": "our DFT code", "energy_above_hull_meV_per_atom": 20, "magnetic_order": "none"}, "run_times": {"this_property": ["Our DFT code, r²SCAN single point with Bader charges (6 atoms, 847 k-points): 20 s on 4 vCPUs (AMD EPYC)."]}}